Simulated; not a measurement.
{"material": "R-3 MnTiO₃(01-12) on P6₃mc AlN(11-20)", "family": "junctions of semiconductors and insulators", "design": {"substrate": "AlN", "film": "MnTiO3", "fit": 1}, "method": "One abrupt interface between two stoichiometric slabs in vacuum, at 0 K, with the film strained to the substrate. Indices are on the axes of each space group's standard setting. Each crystal was relaxed beforehand in r²SCAN+rVV10 in VASP. The learned potential PET-MAD ranked its faces and endings, and with D3 chose the arrangement, and but for magnetic metals and some other magnets set the film's thinning and inner displacements and each slab's far face, which DFT holds as they are. r²SCAN+rVV10 in our DFT code (PAW, 480 eV, dipole correction) relaxed up to 6 Å on each side of the interface, and the same atoms of each slab alone, for up to three pairs of endings. The values are those of the pair with the highest work of separation less the cost of its two cuts, which is the potential's less what the bare slabs gain in DFT. Band edges are those of the unstrained bulk crystals in HSE06, plus any spin–orbit shift from r²SCAN in VASP, lined up by the atoms' potentials in each slab's middle, and followed to the interface along any field there.", "check_against_measurements": {"summary": "The valence offsets were compared with published measurements on 103 pairs, whatever face was measured, and the conduction offsets on 40, many of them derived from measured gaps. They were 0.91 and 0.93 eV off (root mean square). Half of the valence offsets were within 0.38 eV, but 19 missed by over 1 eV, and the worst by 3.9 eV. Sorted afterwards, those with a face that is said to be made neutral by a partly filled plane, or with a warning of a field, did no better than predicting no change, and those with a gap of over 6 eV were about 1.2 eV off. The work and the dipole are unchecked. About a fifth of the library was added after this comparison: most of its magnets, ordered alloys and semimetals, every crystal of over 24 atoms, and those with Pr, Nd or a noble gas.", "properties": {"valence offset": {"bar": "missed, with a mean error in a change of 0.92 eV, against a bar of 0.35 and 1.76 for predicting no change", "least_change_taken_as_resolved": "0.95 eV"}, "conduction offset": {"bar": "missed, with a mean error in a change of 0.70 eV, against a bar of 0.35 and 1.42 for predicting no change", "least_change_taken_as_resolved": "0.95 eV"}}}, "known_limit": "Our DFT code often warns that a k-mesh, which is shifted off Γ, lacks the crystal's symmetry. For 107 bulk crystals with that warning, the HSE06 gaps were within 0.1 eV of VASP's. Its effect on the slabs is untested.", "warnings": ["HSE06 can miss a magnet's gap by over 1 eV. It makes those of iron(III)'s and chromium(III)'s oxides too wide, and those of manganese(II)'s compounds too narrow.", "Nothing tests how far the two crystals would react in time, or whether this interface could be grown. Other faces, endings or oxygen contents can give very different values."], "caution": "Some of these results are doubtful; see the notes after them.", "substrate": {"formula": "AlN", "space_group": "P6_3mc", "lattice_lengths_A": [3.102, 3.102, 4.972], "face": "(11-20)", "cells_in_the_ending": 1, "outer_planes_before_relaxing": "Al₂N₂, Al₂N₂ at 1.6 Å", "on_the_relaxed_bare_face": "each element's outermost atom lies at a depth of 0.0 Å for N and 0.2 Å for Al", "hse06_gap_eV": 5.64, "r2scan_rvv10_gap_without_spin_orbit_coupling_eV": 4.88, "spin_orbit_coupling_included": false, "bare_ionisation_energy_eV": 6.85, "bare_electron_affinity_eV": 1.2}, "film": {"formula": "MnTiO3", "space_group": "R-3", "lattice_lengths_A": [5.113, 5.113, 14.144], "face": "(01-12)", "cells_in_the_ending": 1, "outer_planes_before_relaxing": "O₂, MnTi at 0.4 Å, O₂ at 1.2 Å, MnTiO at 2.1 Å", "on_the_relaxed_bare_face": "each element's outermost atom lies at a depth of 0.0 Å for O, 0.4 Å for Mn and 0.7 Å for Ti", "space_group_note": "The group is that without the spins. The cell was relaxed in a magnetic order of lower symmetry.", "note": "The lattice lengths are the unstrained crystal's, and the bare levels the strained film's.", "hse06_gap_eV": 3.36, "r2scan_rvv10_gap_without_spin_orbit_coupling_eV": 1.86, "spin_orbit_coupling_included": false, "bare_ionisation_energy_eV": 5.99, "bare_electron_affinity_eV": 2.64}, "fit": "1 cell of MnTiO₃(01-12) on 1 of AlN(11-20), with [2-1-10] along [0001], in 26.7 Å² and 98 atoms; the film is strained by −2.8% and −3.4% in the plane and +3.4% along its normal", "values": {"valence_offset_eV": 0.69, "conduction_offset_eV": -1.59, "work_of_separation_J_per_m2": 3.26, "shortest_distance_across_A": 1.77, "interface_dipole_eV": -0.16, "alignment": "straddling (type I), with the lower conduction edge in MnTiO₃ and the higher valence edge in MnTiO₃"}, "standard_errors": {}, "definitions": {"valence_offset_eV": "The film's valence edge less the substrate's.", "conduction_offset_eV": "The film's conduction edge less the substrate's.", "work_of_separation_J_per_m2": "The energy to part the interface into two relaxed slabs, with the film still strained.", "shortest_distance_across_A": "The shortest distance between an atom of the substrate and one of the film.", "interface_dipole_eV": "How far joining raises the film's levels against the substrate's, from where a common vacuum level puts them."}, "search": ["the learned potential PET-MAD, with D3's dispersion, relaxed 32 placings, and has a work of separation of 3.35 J/m² for this one", "AlN ends, before relaxing and in one cell of its face, in Al₂N₂, Al₂N₂ at 1.6 Å", "MnTiO₃ ends, before relaxing and in one cell of its face, in O₂, MnTi at 0.4 Å, O₂ at 1.2 Å, MnTiO at 2.1 Å", "the potential has no spin, and was given Mg in place of Mn"], "other_endings": [], "bonding": "shortest distance across 1.77 Å (O–Al, the film's atom first); contacts within 1.17 times their covalent radii and 0.7 Å of both atoms' shortest: O–Al 7.5 per nm² at 1.77–1.84 Å, Ti–N 3.7 per nm² at 2.01 Å, Mn–N 3.7 per nm² at 2.06 Å", "magnetism": ["bulk MnTiO₃ is antiferromagnetic, with 4.4 µB on Mn, which came lowest from 8 collinear starts in VASP's r²SCAN before it was relaxed, though another nearly ties with it; longer and non-collinear orders weren't tried, and the real crystal's may differ", "in our DFT code's spheres, which differ from VASP's, its magnetic atoms nearest the interface have 3.9 µB on Mn, against 3.9 µB on Mn at the bare face; inside the slab they have 3.9 to 4.0 µB on Mn", "MnTiO₃'s cells are counted as magnetic ones, and its slab's moments needn't cancel", "with spins started as in the bulk, the joined cell has 0.0 µB, and its parts 0.0"], "moments_of_the_structures_atoms_bohr_magnetons": [-0.0, -0.0, 0.0, 0.0, -0.0, -0.0, -0.0, -0.0, 0.0, 0.0, 0.0, 0.0, 0.0, 0.0, 0.0, 0.0, 0.0, 0.0, -0.0, -0.0, -0.0, 0.0, 0.0, -0.0, 0.0, 0.0, 0.0, -0.0, 0.0, 0.0, 0.0, 0.0, 0.0, 0.0, 0.0, -0.0, -0.0, 0.0, 0.0, 0.0, -0.0, 0.0, 0.0, 0.0, 0.0, 0.0, 0.02, 0.0, 0.01, -0.01, -3.82, -0.1, 0.01, 0.01, -0.03, 3.9, 0.0, -0.01, 0.0, 0.0, -3.87, -0.03, 0.0, -0.0, 0.02, 3.93, -0.01, 0.0, -0.0, 0.0, -3.94, -0.03, 0.0, -0.0, 0.02, 3.94, -0.01, 0.0, -0.0, 0.0, -3.97, -0.02, 0.0, -0.0, 0.01, 3.96, -0.01, 0.0, -0.0, 0.01, -3.93, -0.02, 0.01, -0.0, 0.02, 3.93, 0.03, 0.01], "structure": {"cell_A": [[4.972, 0.0, 0.0], [0.0, 5.372, 0.0], [0.0, 0.0, 50.4]], "symbols": "Al Al N N Al Al N N Al Al N N Al Al N N Al Al N N Al Al N N Al Al N N Al Al N N Al Al N N Al Al N N Al Al N N Al Al N N O O Mn Ti O O Ti Mn O O O O Mn Ti O O Ti Mn O O O O Mn Ti O O Ti Mn O O O O Mn Ti O O Ti Mn O O O O Mn Ti O O Ti Mn O O", "substrate_atoms": 48, "positions_from_the_learned_potential_A": [[4.87, 0.73, 7.33], [2.38, 4.64, 7.33], [3.11, 0.9, 7.16], [0.62, 4.48, 7.16], [0.0, 3.57, 8.64], [2.49, 1.8, 8.65], [3.08, 3.58, 8.68], [0.59, 1.79, 8.68], [4.96, 0.89, 10.26], [2.48, 4.48, 10.26], [3.06, 0.91, 10.24], [0.58, 4.47, 10.24], [4.96, 3.58, 11.79], [2.48, 1.79, 11.79], [3.07, 3.58, 11.79], [0.58, 1.79, 11.79], [4.96, 0.9, 13.34], [2.48, 4.48, 13.34], [3.07, 0.9, 13.34], [0.58, 4.48, 13.34], [4.96, 3.58, 14.89], [2.48, 1.79, 14.89], [3.07, 3.58, 14.89], [0.58, 1.79, 14.89], [4.96, 0.9, 16.44], [2.48, 4.48, 16.44], [3.07, 0.9, 16.44], [0.58, 4.48, 16.44], [4.96, 3.58, 17.99], [2.48, 1.79, 17.99], [3.07, 3.58, 17.99], [0.58, 1.79, 17.99], [4.96, 0.89, 19.54], [2.48, 4.48, 19.53], [3.07, 0.9, 19.54], [0.58, 4.48, 19.54], [4.95, 3.58, 21.08], [2.48, 1.8, 21.09], [3.06, 3.58, 21.06], [0.58, 1.79, 21.11], [0.0, 0.87, 22.65], [2.46, 4.47, 22.61], [3.09, 0.88, 22.64], [0.57, 4.47, 22.64], [4.88, 3.57, 24.15], [2.54, 1.83, 24.13], [3.01, 3.56, 24.06], [0.65, 1.74, 24.23], [3.47, 1.54, 43.24], [4.39, 4.29, 43.09], [0.18, 2.46, 42.79], [2.97, 5.29, 42.7], [1.75, 3.73, 42.19], [1.22, 0.92, 42.04], [0.41, 4.81, 41.29], [2.72, 2.23, 41.28], [3.6, 0.2, 40.96], [4.57, 2.92, 40.81], [1.01, 4.71, 39.54], [1.96, 2.04, 39.37], [2.8, 0.15, 39.09], [0.29, 2.81, 39.11], [4.3, 1.39, 38.37], [3.76, 3.97, 38.28], [2.8, 2.56, 37.49], [0.28, 5.22, 37.46], [1.14, 3.34, 37.26], [2.11, 0.63, 37.0], [3.46, 2.46, 35.76], [4.44, 5.12, 35.51], [0.33, 3.25, 35.31], [2.77, 0.53, 35.27], [1.82, 4.49, 34.49], [1.28, 1.7, 34.4], [0.32, 0.29, 33.61], [2.77, 2.95, 33.58], [3.63, 1.07, 33.38], [4.6, 3.73, 33.13], [0.97, 0.19, 31.88], [1.95, 2.85, 31.63], [2.81, 0.98, 31.43], [0.29, 3.63, 31.4], [4.3, 2.23, 30.65], [3.75, 4.78, 30.56], [2.79, 3.37, 29.8], [0.28, 0.68, 29.81], [1.13, 4.15, 29.54], [2.09, 1.47, 29.42], [3.48, 3.23, 28.05], [4.43, 0.58, 27.94], [0.35, 4.02, 27.67], [2.74, 1.32, 27.69], [1.82, 5.29, 26.94], [1.26, 2.43, 26.85], [0.26, 1.01, 26.03], [2.85, 3.81, 26.12], [3.44, 1.59, 25.74], [4.83, 4.5, 25.68]], "relaxed_positions_A": [[4.87, 0.73, 7.33], [2.38, 4.64, 7.33], [3.11, 0.9, 7.16], [0.62, 4.48, 7.16], [0.0, 3.57, 8.64], [2.49, 1.8, 8.65], [3.08, 3.58, 8.68], [0.59, 1.79, 8.68], [4.96, 0.89, 10.26], [2.48, 4.48, 10.26], [3.06, 0.91, 10.24], [0.58, 4.47, 10.24], [4.96, 3.58, 11.79], [2.48, 1.79, 11.79], [3.07, 3.58, 11.79], [0.58, 1.79, 11.79], [4.96, 0.9, 13.34], [2.48, 4.48, 13.34], [3.07, 0.9, 13.34], [0.58, 4.48, 13.34], [4.96, 3.58, 14.89], [2.48, 1.79, 14.89], [3.07, 3.58, 14.89], [0.58, 1.79, 14.89], [4.96, 0.9, 16.44], [2.48, 4.48, 16.44], [3.07, 0.9, 16.44], [0.58, 4.48, 16.44], [4.96, 3.58, 17.99], [2.48, 1.79, 17.99], [3.07, 3.58, 17.99], [0.58, 1.79, 17.99], [4.97, 0.89, 19.54], [2.48, 4.48, 19.53], [3.07, 0.89, 19.54], [0.58, 4.48, 19.53], [4.96, 3.57, 21.07], [2.49, 1.79, 21.09], [3.07, 3.58, 21.05], [0.59, 1.78, 21.1], [0.01, 0.87, 22.65], [2.47, 4.47, 22.6], [3.1, 0.87, 22.63], [0.59, 4.46, 22.61], [4.92, 3.55, 24.11], [2.55, 1.81, 24.14], [3.05, 3.54, 24.04], [0.66, 1.75, 24.21], [3.45, 1.54, 43.43], [4.38, 4.29, 43.29], [0.16, 2.46, 42.99], [2.95, 5.28, 42.89], [1.73, 3.73, 42.39], [1.21, 0.91, 42.24], [0.39, 4.81, 41.49], [2.7, 2.23, 41.48], [3.59, 0.2, 41.15], [4.55, 2.92, 41.01], [1.0, 4.71, 39.74], [1.95, 2.04, 39.57], [2.78, 0.15, 39.29], [0.27, 2.81, 39.31], [4.29, 1.38, 38.56], [3.75, 3.97, 38.48], [2.79, 2.56, 37.69], [0.27, 5.21, 37.65], [1.13, 3.34, 37.45], [2.1, 0.63, 37.2], [3.45, 2.46, 35.96], [4.42, 5.12, 35.71], [0.31, 3.24, 35.51], [2.76, 0.53, 35.47], [1.8, 4.49, 34.69], [1.26, 1.7, 34.6], [0.3, 0.29, 33.81], [2.75, 2.94, 33.78], [3.61, 1.07, 33.57], [4.59, 3.73, 33.32], [0.96, 0.19, 32.08], [1.94, 2.85, 31.83], [2.8, 0.97, 31.63], [0.27, 3.63, 31.59], [4.29, 2.25, 30.78], [3.74, 4.76, 30.7], [2.78, 3.36, 29.92], [0.26, 0.7, 29.85], [1.12, 4.13, 29.7], [2.09, 1.49, 29.48], [3.43, 3.26, 28.13], [4.39, 0.61, 27.94], [0.33, 3.98, 27.79], [2.71, 1.39, 27.72], [1.77, 5.32, 27.06], [1.23, 2.42, 26.85], [0.25, 0.99, 26.03], [2.81, 3.93, 26.05], [3.41, 1.5, 25.73], [4.94, 4.53, 25.59]], "largest_force_eV_per_A": 0.051}, "notes_on_the_results": {"warnings": ["In the slab of MnTiO₃, the elements' potentials have shifted from the bulk's by amounts that differ by 0.34 eV, and their mean places its edges.", "Alone, the slab of MnTiO₃ has states deep in its gap, as a face that isn't fully reconstructed does. Its bare levels, the dipole and the work may therefore be far from a real surface's, and so may the line-up where the crystals hardly bond."]}, "run_times": ["structure search with the learned potential PET-MAD and D3 (98 atoms): 177 s on 16 vCPUs (AMD EPYC).", "r²SCAN+rVV10 potentials and edges of a bulk crystal in our DFT code, 2 runs (4 to 10 atoms): 4 to 14 s each on 16 vCPUs (AMD EPYC).", "HSE06 band edges of a bulk crystal in our DFT code, 2 runs (4 to 10 atoms): 8 to 20 s each on 16 vCPUs (AMD EPYC, Intel Xeon).", "r²SCAN+rVV10 relaxation of a slab in our DFT code, 3 runs (48 to 98 atoms): 44 to 706 s each on 16 vCPUs (Intel Xeon).", "r²SCAN+rVV10 single point of a slab in our DFT code, 3 runs (48 to 98 atoms): 14 to 233 s each on 16 vCPUs (Intel Xeon)."]}